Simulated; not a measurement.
{"formula": "BaEuCd4", "space_group": "P6/mmm", "property": "Bader charges", "method": {"name": "r²SCAN, with Bader's analysis of the density", "program": "our DFT code", "known_error": "In our tests on over 100 crystals, our DFT code's and VASP's mean charges of an element differed by 0.01 e in the median, and by about 0.3 e at most, in perchlorates, where our DFT code's match a calculation with all the electrons."}, "notes": ["A Bader charge is not an oxidation state: in a salt it's usually smaller, and in an alloy it also counts how the atoms share the space.", "Our own script averages the atoms' charges, and gives any maximum of the density on a bond between two like atoms of a non-metal or metalloid to those atoms.", "Electrons between the atoms, as in an electride, count as an atom's unless the density has a maximum there.", "The remaining notes are on the crystal's structure and ground state.", "r²SCAN puts Eu's filled 4f levels too high, which narrows the gap of a compound of divalent Eu or closes it, and its volume can be 5% too small.", "r²SCAN can choose the wrong magnetic order in a metal."], "caution": "The crystal's structure or ground state is in some doubt; see the notes after the results.", "structure": {"cell": {"a": 5.11, "c": 7.999}, "sites": [["Ba", "1a", 0, 0, 0], ["Eu", "1b", 0, 0, 0.5], ["Cd", "4h", "1/3", "2/3", 0.2977]], "relaxed_in": "r²SCAN", "starting_structure": "a guess, made by putting other elements into another crystal's structure, and relaxing or resizing it with learned potentials"}, "values": {"mean_charges_e": {"Ba": 1.23, "Eu": 1.19, "Cd": -0.6}, "mean_basin_volumes_Å3": {"Ba": 32.1, "Eu": 21.9, "Cd": 31.7}}, "ground_state": {"method": "r²SCAN", "program": "our DFT code", "energy_above_hull_meV_per_atom": 0, "magnetic_order": "antiferromagnetic"}, "notes_on_the_results": {"notes": ["The remaining notes are on the crystal's structure and ground state.", "A non-collinear magnetic order, of which none was calculated, is likely to be lower.", "In its magnetic order, a distortion strains the crystal by up to 0.3%, which is averaged out in the structure that is given."]}, "run_times": {"this_property": ["Our DFT code, r²SCAN single point with Bader charges (12 atoms, 300 k-points, spin-polarised): 30 s on 16 vCPUs (AMD EPYC)."]}}